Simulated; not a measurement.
{"title": "F dissolved in V, between its sites and at its vacancies", "series": ["F in elemental metals, at vacancies", "F in elemental metals, between the sites", "Light impurities in V, at vacancies", "Light impurities in V, between the sites"], "method": "Plane-wave PAW DFT in VASP 6.6.1, in a neutral periodic cell of the ideal crystal, of fixed size, with no spin–orbit coupling. The supercells have no spin, though PBEsol tested the guest's main structures for a moment. The learned potentials PET-MAD-S 1.6 and PET-OMAD-S 1.0 proposed structures and shaped the optimiser's steps, and give none of the values. r²SCAN relaxed them with quicker settings: a coarse 2×2×2 k-mesh, a smearing of 0.2 eV, a cutoff of 400 eV, and softer PAW datasets, some with fewer semicore shells. Those also gave the guest's force constants, by central differences with the host held still. Its final energies are single points at 500 eV, with the recommended or harder datasets, on a 5×5×5 mesh in the coarse mesh's density (Harris's energy), extrapolated from a smearing of 0.1 eV to none. For those each structure was given any symmetry that it had within 0.1 Å, and stretched to those datasets' lattice, which was relaxed at 800 eV. r²SCAN+rVV10, PBEsol and RPBE gave single points at those structures on the coarse mesh, stretched to each one's own lattice (for r²SCAN+rVV10 only to first order, by the pressure), and take r²SCAN's correction for the mesh and its force constants. Each relaxed its own gases and elements.", "search": "Each potential relaxed the guest from starts all over the crystal and within 2.8 Å of each vacancy, and shook the lowest forms. r²SCAN screened the unlike low ones by single points, and relaxed the likeliest. A lower form can be missed, and the guest meets no other defect or guest. Twenty random cases were searched again, harder and from another seed but with the same potentials. They gave no lower interstitial, and one trap that was 0.04 eV lower. ", "definitions": "A solution energy is that of putting one guest atom in the crystal, in the lowest form found, and is positive where that costs energy. It's static unless it has the zero-point energies, of the guest and the gas alone. At a vacancy the guest may take the empty site or lie beside it, and the removed atom joins the host. A binding energy is that gained when an interstitial guest meets a vacancy that is already there. A solubility is the guests per host atom in equilibrium with 1 bar of each named gas, for an ideal gas and guests that don't meet. Above about −2 it only says how far the guest's activity must fall for the solution to be dilute, and any compound that the guest forms with the host would cap it. Values at a temperature count the guest's own harmonic vibrations and its equivalent places, but not the host's vibrations, expansion, melting or changes of phase, which can be worth a decade or two. A relaxation volume is the defect's swelling of the crystal at a fixed shape: the rise in the cell's pressure times its volume, over the bulk modulus for an even scaling of the perfect crystal. A free crystal's can differ much where the crystal is anisotropic or its atoms shift under pressure, and a small one even in sign. The strain energy is roughly what the even swelling would release, and hasn't been taken off.", "known_errors": "We found no sound measurement for this sort of guest and host, so these values are unchecked. In tests, a still finer mesh moved solution and binding energies by up to 0.07 eV (6%) in eight cases, harder datasets at 600 eV by up to 0.04 eV (1%) in six, and a self-consistent density moved five solution energies by up to 0.03 eV (1%). Seventeen metals' vacancies were within 3% of a second program's. The fine mesh's own correction can be 0.6 eV (20 to 60%), so the other methods, which borrow it, aren't wholly independent. The cell's size wasn't tested. Relaxation volumes come from the coarse mesh, and were up to 12% off for five interstitials, and probably about 20% for copper's vacancy, though one doubtful test gave 50%.", "doubts": ["In tests with spin in another program, r²SCAN gave this crystal moments, alone or around a vacancy, which are probably an error of that functional. These runs leave them out."], "host": {"name": "V", "structure": "body-centred cubic", "space_group": "Im-3m (229)", "r²SCAN lattice constants, Å": [2.986, 2.986, 2.986], "r²SCAN bulk modulus, under a uniform stretch with no relaxation, GPa": 194, "supercell": "108 sites, about 13 Å or more from their images"}, "forms": {"as an interstitial": {"solution energy, eV": {"from F₂ gas": {"static": {"r²SCAN": -2.51, "r²SCAN+rVV10": -2.59, "PBEsol": -2.04, "RPBE": -1.59}, "with zero-point energies": {"r²SCAN": -2.47, "r²SCAN+rVV10": -2.55, "PBEsol": -2.01, "RPBE": -1.55}}, "from HF, leaving H₂": {"static": {"r²SCAN": 0.32, "r²SCAN+rVV10": 0.23, "PBEsol": 0.76, "RPBE": 1.1}, "with zero-point energies": {"r²SCAN": 0.27, "r²SCAN+rVV10": 0.18, "PBEsol": 0.71, "RPBE": 1.06}}}, "agreement": "r²SCAN, r²SCAN+rVV10, PBEsol and RPBE put the static solution energy from F₂ gas from -2.59 to -1.59 eV, a spread of 40% of r²SCAN's value.", "log₁₀ of the solubility in this form": {"under F₂": {"100 °C": {"r²SCAN": 29.6, "r²SCAN+rVV10": 30.7, "PBEsol": 23.3, "RPBE": 17.2}, "400 °C": {"r²SCAN": 14.7, "r²SCAN+rVV10": 15.3, "PBEsol": 11.2, "RPBE": 7.8}, "800 °C": {"r²SCAN": 7.8, "r²SCAN+rVV10": 8.2, "PBEsol": 5.6, "RPBE": 3.5}}, "under HF and H₂": {"100 °C": {"r²SCAN": -7.8, "r²SCAN+rVV10": -6.7, "PBEsol": -13.8, "RPBE": -18.6}, "400 °C": {"r²SCAN": -6.2, "r²SCAN+rVV10": -5.6, "PBEsol": -9.5, "RPBE": -12.2}, "800 °C": {"r²SCAN": -5.4, "r²SCAN+rVV10": -5.0, "PBEsol": -7.5, "RPBE": -9.1}}}, "r²SCAN's lowest form": {"form": "The guest lies 1.49 Å from the nearest site, which is one of V.", "guest's nearest atoms' distances, Å": {"V": [1.95, 1.95, 2.15, 2.15, 2.15, 2.15]}, "guest's Bader charge, e": -0.87, "guest's Bader volume, Å³": 7.8, "quanta of the guest's vibrations, meV": [35, 35, 71], "relaxation volume, Å³": 8.3, "strain energy of the fixed cell, eV": 0.03, "atoms around the guest (x y z from it, Å)": "V 0.00 0.00 -1.95; V 0.00 0.00 1.95; V 1.52 -1.52 0.00; V -1.52 1.52 0.00; V 1.52 1.52 0.00; V -1.52 -1.52 0.00; V 0.00 -3.00 1.52; V -3.00 0.00 1.52; V 3.00 0.00 -1.52; V 0.00 3.00 -1.52; V 3.00 0.00 1.52; V 0.00 3.00 1.52; V 0.00 -3.00 -1.52; V -3.00 0.00 -1.52"}}, "at a vacancy": {"lone vacancy's formation energy, eV": {"r²SCAN": 2.6, "r²SCAN+rVV10": 2.69, "PBEsol": 2.57, "RPBE": 2.38}, "solution energy, with the making of the vacancy, eV": {"from F₂ gas": {"static": {"r²SCAN": -1.19, "r²SCAN+rVV10": -1.21, "PBEsol": -0.92, "RPBE": -0.61}, "with zero-point energies": {"r²SCAN": -1.16, "r²SCAN+rVV10": -1.18, "PBEsol": -0.89, "RPBE": -0.58}}, "from HF, leaving H₂": {"static": {"r²SCAN": 1.64, "r²SCAN+rVV10": 1.61, "PBEsol": 1.88, "RPBE": 2.08}, "with zero-point energies": {"r²SCAN": 1.58, "r²SCAN+rVV10": 1.56, "PBEsol": 1.83, "RPBE": 2.04}}}, "binding energy, eV": {"static": {"r²SCAN": 1.28, "r²SCAN+rVV10": 1.31, "PBEsol": 1.45, "RPBE": 1.4}, "with zero-point energies": {"r²SCAN": 1.29, "r²SCAN+rVV10": 1.32, "PBEsol": 1.46, "RPBE": 1.41}}, "agreement": "r²SCAN, r²SCAN+rVV10, PBEsol and RPBE put the static binding energy from 1.28 to 1.45 eV, a spread of 13% of r²SCAN's value.", "log₁₀ of the vacancies per host atom that would trap half of the guests": {"100 °C": {"r²SCAN": -17.8, "r²SCAN+rVV10": -18.2, "PBEsol": -20.0, "RPBE": -19.3}, "400 °C": {"r²SCAN": -10.0, "r²SCAN+rVV10": -10.2, "PBEsol": -11.3, "RPBE": -10.9}, "800 °C": {"r²SCAN": -6.4, "r²SCAN+rVV10": -6.6, "PBEsol": -7.2, "RPBE": -7.0}}, "log₁₀ of the solubility in this form, with vacancies in equilibrium": {"under F₂": {"100 °C": {"r²SCAN": 12.2, "r²SCAN+rVV10": 12.5, "PBEsol": 8.5, "RPBE": 4.3}, "400 °C": {"r²SCAN": 5.2, "r²SCAN+rVV10": 5.3, "PBEsol": 3.2, "RPBE": 0.8}, "800 °C": {"r²SCAN": 2.0, "r²SCAN+rVV10": 2.1, "PBEsol": 0.7, "RPBE": -0.7}}, "under HF and H₂": {"100 °C": {"r²SCAN": -25.2, "r²SCAN+rVV10": -24.9, "PBEsol": -28.6, "RPBE": -31.4}, "400 °C": {"r²SCAN": -15.7, "r²SCAN+rVV10": -15.5, "PBEsol": -17.6, "RPBE": -19.1}, "800 °C": {"r²SCAN": -11.2, "r²SCAN+rVV10": -11.1, "PBEsol": -12.4, "RPBE": -13.3}}}, "in r²SCAN": {"form": "The guest lies 1.25 Å from the nearest site, which is one of V. Site with no atom of its own within 0.7 Å: V (1.2 Å from the guest).", "guest's nearest atoms' distances, Å": {"V": [2.04, 2.11, 2.11, 2.11, 2.11]}, "guest's Bader charge, e": -0.84, "guest's Bader volume, Å³": 8.9, "quanta of the guest's vibrations, meV": [39, 39, 45], "relaxation volume, Å³": -0.9, "strain energy of the fixed cell, eV": 0.0, "atoms around the guest (x y z from it, Å)": "V 0.00 -2.04 0.00; V 1.48 -0.24 1.48; V -1.48 -0.24 -1.48; V 1.48 -0.24 -1.48; V -1.48 -0.24 1.48; V 3.07 1.25 0.00; V 0.00 1.25 3.07; V 0.00 1.25 -3.07; V -3.07 1.25 0.00; V 1.43 2.71 -1.43; V -1.43 2.71 1.43; V 1.43 2.71 1.43; V -1.43 2.71 -1.43; V 2.99 -1.75 0.00; V 0.00 -1.75 2.99; V 0.00 -1.75 -2.99; V -2.99 -1.75 0.00"}}}, "run_times": ["a perfect crystal, relaxed in r²SCAN in VASP, 3 runs (1 atoms): 53 to 103 s each on 32 vCPUs (AMD EPYC, Intel Xeon).", "a perfect crystal, relaxed in PBEsol in VASP, 2 runs (1 atoms): 34 to 40 s each on 32 vCPUs (AMD EPYC, Intel Xeon).", "a perfect crystal, relaxed in RPBE in VASP, 2 runs (1 atoms): 36 to 37 s each on 32 vCPUs (Intel Xeon).", "a perfect crystal, relaxed in r²SCAN+rVV10 in VASP, 2 runs (1 atoms): 78 to 111 s each on 32 vCPUs (AMD EPYC).", "a reference gas, relaxed in r²SCAN in VASP, with its vibrations, 3 runs (2 atoms): 197 to 355 s each on 16 vCPUs (AMD EPYC, Intel Xeon).", "a reference gas, relaxed in PBEsol in VASP, with its vibrations, 3 runs (2 atoms): 142 to 195 s each on 16 vCPUs (AMD EPYC, Intel Xeon).", "a reference gas, relaxed in RPBE in VASP, with its vibrations, 3 runs (2 atoms): 90 to 153 s each on 16 vCPUs (AMD EPYC).", "a reference gas, relaxed in r²SCAN+rVV10 in VASP, with its vibrations, 3 runs (2 atoms): 550 to 829 s each on 16 vCPUs (AMD EPYC).", "single points in r²SCAN and r²SCAN+rVV10 in VASP, with Bader charges by critic2, and r²SCAN's levels on the fine mesh, 5 runs (107 to 109 atoms): 4,660 to 6,383 s each on 32 vCPUs (AMD EPYC, Intel Xeon).", "a PBEsol single point in VASP, on the coarse mesh, 5 runs (107 to 109 atoms): 1,162 to 1,824 s each on 16 vCPUs (AMD EPYC, Intel Xeon).", "a RPBE single point in VASP, on the coarse mesh, 5 runs (107 to 109 atoms): 1,158 to 1,872 s each on 16 vCPUs (AMD EPYC, Intel Xeon).", "a search for forms and paths with the learned potential PET-MAD-S 1.6, which only proposes structures (109 atoms): 656 s on 8 vCPUs (AMD EPYC).", "a search for forms and paths with the learned potential PET-OMAD-S 1.0, which only proposes structures (109 atoms): 528 s on 8 vCPUs (AMD EPYC).", "the choice of the next runs, with any further paths from the learned potential PET-MAD-S 1.6, 3 runs: 2 s each on 4 vCPUs (AMD EPYC).", "a r²SCAN single point in VASP, to screen a proposed structure, 4 runs (108 to 109 atoms): 1,198 to 2,226 s each on 16 vCPUs (AMD EPYC, Intel Xeon).", "a r²SCAN relaxation in VASP, with the guest's force constants, 2 runs (108 to 109 atoms): 4,251 to 7,732 s each on 32 vCPUs (AMD EPYC, Intel Xeon).", "a r²SCAN search for a saddle in VASP, with the guest's force constants and a descent to its ends (109 atoms): 5,603 s on 32 vCPUs (AMD EPYC).", "PBEsol single points in VASP, with and without spin, 3 runs (108 to 109 atoms): 3,307 to 4,249 s each on 16 vCPUs (AMD EPYC).", "a search for single sites' forms with the learned potential PET-MAD-S 1.6, which only proposes structures (107 atoms): 223 s on 4 vCPUs (AMD EPYC).", "a search for single sites' forms with the learned potential PET-OMat-S 1.0, which only proposes structures (107 atoms): 141 s on 4 vCPUs (AMD EPYC).", "a r²SCAN relaxation in VASP (107 atoms): 2,566 s on 32 vCPUs (AMD EPYC).", "a search for the guest's forms at a vacancy with the learned potential PET-MAD-S 1.6, which only proposes structures (108 atoms): 168 s on 8 vCPUs (Intel Xeon).", "a search for the guest's forms at a vacancy with the learned potential PET-OMAD-S 1.0, which only proposes structures (108 atoms): 605 s on 8 vCPUs (AMD EPYC)."]}